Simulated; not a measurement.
{"reaction": "Sn(CH3)4 + AlCl3 → Sn(CH3)3Cl + Al(CH3)Cl2", "what": "Exchange of ligands in the gas: CH3 on Sn changes places with Cl on the Al of AlCl3.", "about": "One reaction of two uncharged molecules in the gas. The first is a precursor for atomic layer or chemical vapour deposition, a fragment of one or the product of its earlier exchanges, and the other a co-reactant, etchant, by-product or radical that it may meet. Such reactions run where doses overlap, and are only analogues of those on a surface. The reaction was listed by rule, so the same pair may react faster in another way, and its molecules may never have been made. Each is taken as a monomer, though some, such as BH3 and many of Al's, dimerise. Formulas show which atoms are joined, and no multiple bonds.", "method": {"program": "PySCF 2.15.1, in Gaussian basis sets with density fitting. Elements beyond Kr have scalar-relativistic core potentials, and lighter ones no relativity.", "search": "The learned potential OrbMol-v2 searched each molecule's shapes, conformers and spins. It sought the path from random guesses with the bonds half made, and by drawing the free molecules together, and followed each saddle down on both sides. Isomers of one complex are taken to interconvert freely.", "structures": "The lowest few forms of each molecule and the lowest path's saddles were relaxed in ωB97X-D3(BJ), in def2-TZVP with def2-SVP on C and H. So were that path's intermediates, and the reactants' complex and the deepest one where the potential binds them by over 34 kJ/mol, in one whole spin. That functional also gave the harmonic vibrations (by finite differences), the dipoles, the Mayer bond orders and the Hirshfeld charges, whose free atoms are spherical, spin-restricted Hartree–Fock ones.", "energies": "Single points on those structures in def2-TZVPD, with no counterpoise correction. ωB97M-V is the main method, and each molecule has the spin that is lowest in it. Open shells are unrestricted, and so is a singlet saddle, pair's complex or molecule with a partly filled d shell, where ωB97X-D3(BJ) finds that lower. Those states were tested for stability only in that functional, from which the others start. The d⁰ molecules of Cr, Ru and Os were tested too, unless a doubt says otherwise, but are taken as open shells only where all four functionals prefer that by 8 kJ/mol or more, since exact exchange favours it. Other singlet molecules are restricted and untested. r²SCAN has no exact exchange, and usually puts barriers too low. Spin–orbit coupling is left out, but for the levels of free O, OH and halogen atoms, which are from separate first-order PBE0 runs in our DFT code.", "CCSD(T)": "On restricted Hartree–Fock orbitals with a frozen core, in def2-TZVPP, plus MP2's change on going to def2-QZVPP. It isn't extrapolated to a complete basis. Transition metals' outer s and p shells, and the d shells of Ga to Br and In to I, are correlated in these valence bases with no counterpoise correction, which overbinds their saddles and complexes (by up to 26 kJ/mol, or 39%, in a few tests in MP2).", "thermal_terms": "Ideal gases at 1 bar, of rigid rotors with unscaled harmonic vibrations, each in one conformer. The entropy of modes under about 100 cm⁻¹ is damped by Grimme's formula. All the methods share these terms.", "rates": "Transition-state theory from the free reactants over each saddle, with Eckart's tunnelling. That is in series with their meeting, as hard spheres 5 Å across, and with the products' parting, by detailed balance with such a meeting (or for a single product, with its falling apart at kT/h). They're forward rates, in the limit of high pressure, with any complex in a steady state. An error of 10 kJ/mol changes one eightfold at 300 °C. The shared entropies' error can be tenfold too, and isn't in the spread."}, "known_errors": ["Against measurements on small molecules, ωB97M-V missed three of our five marks. Its reaction enthalpies are off by 7 kJ/mol on average (8%) in 27 cases with no transition metal, which passed, and by 20 (24%) in 14 with one, which missed. Its 16 rates of abstraction are off threefold on average, which passed. Its 12 other rates are off twentyfold, and their changes between like cases by 106%, which missed. The worst are its only two of transition metals: Ti(NMe2)4 with NH3 is ten million times too slow, for no known reason, and Fe(CO)4 with H2, which changes spin, 20,000 times too fast. Its 20 activation energies are off by 7 kJ/mol (42%), which missed. In that order CCSD(T), which lacks that Ti case, is off by 6%, 16%, elevenfold, eightfold and 21%. Four more cases have no calculated rate. Nearly all the rates are of silanes and germanes, and none is of Mo, W, Ru, Rh or Ir, nor of an exchange between centres, a silylation, an addition to an oxo or a transfer of O.", "In 47 random cases with a rate, most of them small, a separate search from other random starts gave one over ten times higher in 1 (2%), by 300,000 times, and over ten times lower in 2.", "DFT refines only the potential's lowest saddle for a stage, unless that fails. "], "molecules": {"Sn(CH3)4": {"spin": "singlet", "reacting_bonds": ["Sn–C 2.14 Å, order 1.02"], "charges_e": ["Sn +0.52"], "dipole_D": 0.0, "symmetry_number": 12}, "AlCl3": {"spin": "singlet", "reacting_bonds": ["Al–Cl 2.07 Å, order 1.27"], "charges_e": ["Al +0.54"], "dipole_D": 0.0, "symmetry_number": 6}, "Sn(CH3)3Cl": {"spin": "singlet", "reacting_bonds": ["Sn–Cl 2.35 Å, order 0.91"], "charges_e": ["Sn +0.54"], "dipole_D": 3.43, "symmetry_number": 3}, "Al(CH3)Cl2": {"spin": "singlet", "reacting_bonds": ["Al–C 1.93 Å, order 1.13"], "charges_e": ["Al +0.56"], "dipole_D": 2.13, "symmetry_number": 2}}, "reaction_enthalpy_at_298_K_kJ_mol": {"ωB97M-V": 7.4, "PW6B95-D3(BJ)": 5.3, "PBE0-D3(BJ)": 5.5, "r²SCAN-D4": 6.6, "CCSD(T)": 15.8, "range": "10.5 kJ/mol, 129% of their mean size", "signs": "agree"}, "of_which_zero_point_kJ_mol": -0.9, "reaction_entropy_at_298_K_J_mol_K": 27.1, "ωB97M-V_reaction_free_energy_at_1_bar_kJ_mol": {"100 °C": -2.5, "200 °C": -4.8, "300 °C": -7.0, "400 °C": -9.2}, "paths": [{"whole_spin": "singlet", "tries": 128, "path": "The lowest found. A lower one may exist.", "stages": [{"saddle_between": "the reactants' complex and the products' complex, by descents in DFT", "imaginary_mode_cm-1": "127i", "enthalpy_over_the_free_reactants_at_298_K_kJ_mol": {"ωB97M-V": 1.5, "PW6B95-D3(BJ)": -9.6, "PBE0-D3(BJ)": -3.3, "r²SCAN-D4": -2.9, "range": "11.1 kJ/mol, of values near zero", "signs": "too near zero to tell"}, "of_which_zero_point_kJ_mol": 5.0, "entropy_at_298_K_J_mol_K": -170.8, "parting": ["Sn–C 2.68 Å, order 0.32", "Al–Cl 2.18 Å, order 0.88"], "forming": ["Sn–Cl 2.88 Å, order 0.29", "Al–C 2.01 Å, order 0.82"], "other_bonds_between_the_two": ["Sn–Cl 3.27 Å, order 0.12"], "charge_on_the_first_reactants_atoms_e": 0.25, "structure_Å": "Sn 0.00 0.00 0.00; C -1.01 1.98 -1.50; H -0.83 2.96 -1.98; H -0.96 2.24 -0.43; H -2.04 1.67 -1.73; C -2.05 -0.54 0.09; H -2.15 -1.38 0.79; H -2.39 -0.87 -0.90; H -2.67 0.30 0.43; C 0.58 1.36 1.52; H 1.05 0.81 2.34; H 1.31 2.08 1.12; H -0.29 1.91 1.91; C 1.25 -1.71 -0.10; H 1.33 -2.06 -1.13; H 2.24 -1.45 0.29; H 0.80 -2.50 0.52; Al 0.25 1.13 -2.81; Cl -0.37 -0.90 -3.13; Cl 0.41 2.27 -4.57; Cl 2.11 1.03 -1.67"}], "lowest_complexes_found": [{"what": "the products' complex", "enthalpy_over_the_free_reactants_at_298_K_kJ_mol": {"ωB97M-V": -69.0, "PW6B95-D3(BJ)": -73.5, "PBE0-D3(BJ)": -71.9, "r²SCAN-D4": -68.8, "range": "4.7 kJ/mol, 7% of their mean size", "signs": "agree"}, "entropy_at_298_K_J_mol_K": -143.0, "parting": ["Sn–C 4.60 Å, order 0.00", "Al–Cl 2.36 Å, order 0.54"], "forming": ["Sn–Cl 2.45 Å, order 0.64", "Al–C 1.94 Å, order 1.11"], "charge_on_the_first_reactants_atoms_e": 0.17}, {"what": "the reactants' complex", "enthalpy_over_the_free_reactants_at_298_K_kJ_mol": {"ωB97M-V": -44.9, "PW6B95-D3(BJ)": -48.1, "PBE0-D3(BJ)": -51.6, "r²SCAN-D4": -48.3, "range": "6.7 kJ/mol, 14% of their mean size", "signs": "agree"}, "entropy_at_298_K_J_mol_K": -151.1, "parting": ["Sn–C 2.19 Å, order 0.80", "Al–Cl 2.10 Å, order 1.17"], "forming": ["Sn–Cl 5.27 Å, order 0.00", "Al–C 2.25 Å, order 0.47"], "charge_on_the_first_reactants_atoms_e": 0.3}]}], "rates": {"°C": [100, 200, 300, 400], "log10_rate_constant_cm3_per_molecule_and_s": {"ωB97M-V": [-15.6, -15.4, -15.2, -15.1], "PW6B95-D3(BJ)": [-14.0, -14.2, -14.2, -14.2], "PBE0-D3(BJ)": [-14.9, -14.8, -14.8, -14.7], "r²SCAN-D4": [-15.0, -14.9, -14.8, -14.7], "range": [1.6, 1.2, 1.0, 0.9]}, "ωB97M-V_log10_chance_per_collision": [-6.0, -5.8, -5.7, -5.6], "ωB97M-V_limited_at_300_°C_by": "a saddle", "ωB97M-V_tunnelling_factor_at_the_highest_saddle": [1.0, 1.0, 1.0, 1.0]}, "doubts": ["Some of these results are doubtful; see the notes after them."], "notes_on_the_results": {"doubts": ["Its highest saddle lies below the free reactants in electronic energy, where transition-state theory overstates the rate. No barrier was sought on the way into the complex before it."]}, "run_times": ["search over shapes, conformers and spins, with the learned potential OrbMol-v2, 4 runs (4 to 17 atoms): 13 to 50 s each on 4 vCPUs (AMD EPYC, Intel Xeon).", "ωB97X-D3(BJ) relaxations and vibrations, and single points in four functionals, in PySCF, 2 runs (14 to 17 atoms): 304 to 384 s each on 8 vCPUs (AMD EPYC, Intel Xeon).", "ωB97X-D3(BJ) relaxations and vibrations, and single points in four functionals, in PySCF, 2 runs (4 to 7 atoms): 68 to 96 s each on 4 vCPUs (AMD EPYC).", "search for a reaction's path, with the learned potential OrbMol-v2, 2 runs (21 atoms): 684 to 778 s each on 16 vCPUs (AMD EPYC).", "ωB97X-D3(BJ) saddle search and vibrations, and single points in four functionals, in PySCF (21 atoms): 4,065 s on 16 vCPUs (AMD EPYC).", "ωB97X-D3(BJ) relaxation of a complex, its vibrations, and single points in four functionals, in PySCF, 2 runs (21 atoms): 1,510 to 2,427 s each on 16 vCPUs (AMD EPYC).", "CCSD(T) in a triple-zeta basis, and MP2 in that and a quadruple-zeta one, in PySCF, 2 runs (14 to 17 atoms): 657 to 1,463 s each on 16 vCPUs (AMD EPYC).", "CCSD(T) in a triple-zeta basis, and MP2 in that and a quadruple-zeta one, in PySCF (4 atoms): 81 s on 4 vCPUs (AMD EPYC).", "CCSD(T) in a triple-zeta basis, and MP2 in that and a quadruple-zeta one, in PySCF (7 atoms): 114 s on 8 vCPUs (AMD EPYC)."]}